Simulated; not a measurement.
{"formula": "Li2MgPd4Al", "space_group": "R-3m", "property": "Bader charges", "method": {"name": "r²SCAN, with Bader's analysis of the density", "program": "our DFT code", "known_error": "In our tests on over 100 crystals, our DFT code's and VASP's mean charges of an element differed by 0.01 e in the median, and by about 0.3 e at most, in perchlorates, where our DFT code's match a calculation with all the electrons."}, "notes": ["Sites are numbered by element in the order of the structure's list, and are given only where an element's atoms differ by 0.05 e or more.", "A Bader charge is not an oxidation state: in a salt it's usually smaller, and in an alloy it also counts how the atoms share the space.", "Our own script averages the atoms' charges, and gives any maximum of the density on a bond between two like atoms of a non-metal or metalloid to those atoms.", "Electrons between the atoms, as in an electride, count as an atom's unless the density has a maximum there."], "structure": {"cell": {"a": 4.278, "c": 20.958}, "sites": [["Li", "6c", 0, 0, 0.2507], ["Mg", "3a", 0, 0, 0], ["Pd", "6c", 0, 0, 0.1282], ["Pd", "6c", 0, 0, 0.3786], ["Al", "3b", 0, 0, 0.5]], "relaxed_in": "r²SCAN", "starting_structure": "a guess, made by putting other elements into another crystal's structure, and relaxing or resizing it with learned potentials"}, "values": {"mean_charges_e": {"Li": 0.85, "Mg": 1.57, "Pd": -1.27, "Al": 1.8}, "charges_of_unlike_sites_e": {"Pd1": -1.22, "Pd2": -1.31}, "mean_basin_volumes_Å3": {"Li": 3.0, "Mg": 5.4, "Pd": 23.1, "Al": 6.8}}, "ground_state": {"method": "r²SCAN", "program": "our DFT code", "energy_above_hull_meV_per_atom": 0, "magnetic_order": "none"}, "run_times": {"this_property": ["Our DFT code, r²SCAN single point with Bader charges (8 atoms, 864 k-points): 23 s on 4 vCPUs (Intel Xeon)."]}}